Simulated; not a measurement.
{"capacitor": "A film of polar (Pca2₁) Hf₀.₅Zr₀.₅O₂ (001), 8 cation planes thick, at the polar bulk's lattice, between Ti-ended TiB₂(0001) electrodes, polarised upwards, with one O moved from the film's outermost layer into the electrode at the bottom face", "model": "It's a periodic stack at 0 K, which starts as one domain with abrupt, coherent interfaces, though the search may move their outermost anions. One slab of the electrode joins the film's top to the next image's bottom, which shorts the capacitor. The cell's area is 79.2 Å², each plane has 6 of the film's cations, and the electrodes are strained onto it. The alloy is one ordered arrangement, with the same composition in every layer, so its gap can differ from a random alloy's. Unless a change is named, the film starts stoichiometric, with each face ending in half of a plane of O, one for each outermost cation. Polarisation is counted from the cubic fluorite's, with every O kept between its two planes of cations.", "method": "Plane-wave PAW DFT in VASP 6.6.1 at 520 eV, with 2 irreducible k-points, Gaussian smearing of 0.15 eV and no spin. For each face the learned potential PET-MAD proposed structures, from a basin-hopping search of the registry and the outermost atoms' places, at one orientation of the electrode. Where it found several low ones, they were ranked by three DFT steps each, in a film of 6 cation planes whose middle was held as in the bulk. The whole stack's atoms and its third cell vector were then relaxed in r²SCAN+rVV10, with PET-MAD proposing the steps. Every other method is a single point on that structure. In that relaxed stack PET-MAD tried 18 anions to take and 24 places for the atom. After three DFT steps its best starts had 0.00 eV and 0.12 eV over the one that was relaxed in r²SCAN+rVV10, as a neutral cell. The defect repeats every 79 Å² (1.3×10¹⁴ cm⁻²), with its nearest image 5.2 Å away. A defect can trade electrons with the electrodes, and a charged one is then a sheet of charge, which can cost more than a dilute one would. No atom enters or leaves the cell. Where atoms took each other's sites, the defect is given where it ended. The emptied site is carried with the cation planes beside it. The bands' shifts are those of the electrostatic potential at the cations. A barrier is the distance from the Fermi level to the film's band edge, extrapolated to its outermost cations along the straight line of the electrostatic potential at its middle's atoms, whose slope is the field. In a polar (001) fluorite that line is fitted with a tail from each face, which falls to 31% a plane, so its field is the one that the middle would have without the faces' distortions. r²SCAN+rVV10's edges are those of a crystal that repeats the film's middle, on a Γ-centred mesh and without spin–orbit coupling. A layer's offset is null where it lacks a fifth or more of the bulk's anions. The outermost layer has the O on both sides of the outermost cations.", "known_errors": "Against measurements of which electrode takes more oxygen from Hf₀.₅Zr₀.₅O₂, three of four pairs are in the right order, which just misses our mark. TiN rightly comes before RuO₂, Mo and Pt, but W wrongly comes after Pt, by 0.3 eV (9%). Faces of nearly the same energy can have very different barriers, and the search can miss a lower one. Between HfO₂, Hf₀.₅Zr₀.₅O₂ and ZrO₂ on one electrode, beyond the usual shift between those films, 30% of the barriers differed by over 0.25 eV (14% of their mean), and the worst by 2.5 eV, which can reverse the change on switching. So such a difference may come from the face that was found, and not from the film or electrode.", "numerical_checks": "The relaxation took 9 DFT points, and left a largest force of 0.033 eV/Å. A single point with spin ended with moments of up to 0.22 µB, on Zr, and an energy 0.099 eV a cell lower.", "doubts": ["Some of these results are doubtful; see the notes after them."], "the_film's_bulk": {"lattice": "stress-free", "atoms_in_its_cell": 12, "that_cell's_r²SCAN+rVV10_edges_A": [5.245, 5.035, 5.057], "angles_deg": [90.0, 90.0, 90.0], "gaps_eV": {"r²SCAN+rVV10": 4.59, "PBEsol": 4.03, "LDA": 3.97, "RPBE": 4.14, "TASK": 5.33, "HSE06": 5.75}, "the_polar_phase's_r²SCAN+rVV10_polarisation_across_the_film_uC_per_cm2": 54.7, "its_PBEsol_optical_permittivity": 5.22}, "the_electrodes": {"crystal": "AlB₂-type TiB₂", "face": "Ti-ended TiB₂(0001)", "r²SCAN+rVV10_bulk_a_b_c_A": [3.023, 3.023, 3.215], "principal_strains_to_fit_the_film_percent": [0.2, -0.1], "atomic_planes": 7, "atoms_in_its_first_plane": {"Ti": 10}}, "energy_to_make_it_eV": {"r²SCAN+rVV10": 7.54, "PBEsol": 7.19, "LDA": 7.09, "RPBE": 7.32, "the_methods_agree_in_sign": "yes", "PBEsol_on_a_finer_k-mesh": 7.19, "r²SCAN+rVV10_with_spin": 7.53}, "without_the_defect": {"outcome": "It stays polar, with 88% of the bulk's polarisation across its middle.", "r²SCAN+rVV10_barriers_at_the_bottom_and_top_eV": {"for_electrons": [0.83, 0.14], "for_holes": [3.75, 4.45]}, "r²SCAN+rVV10_upward_field_MV_per_cm": -4.0}, "r²SCAN+rVV10_surroundings": {"the_emptied_site": {"height_above_the_bottom_cation_plane_A": -1.61, "its_nearest_atoms_before_A": "Zr 2.04; Ti 2.10; Ti 2.10; Ti 2.16; O 2.65; B 2.80; O 2.96", "and_after_A": "Zr 2.06; Ti 2.10; Ti 2.15; Ti 2.18; O 2.58; B 2.71; O 2.90; O 2.96"}, "the_moved_or_added_atom": {"height_above_the_bottom_cation_plane_A": -5.47, "its_nearest_atoms_A": "B 1.43; Ti 1.91; Ti 1.92; Ti 1.93; B 2.29; B 2.31; B 2.35; B 2.36", "Bader_charge_e": -1.47, "depth_past_the_electrode's_first_plane_of_metal_A": 2.7}, "electrons_that_the_electrode's_own_atoms_gain_at_the_bottom_and_top_by_Bader": [-0.65, -0.07], "cation_planes_from_the_bottom": {"height_A": [0.0, 2.49, 5.03, 7.56, 10.09, 12.62, 15.17, 17.49], "cations'_offset_above_their_layer's_anions_A": [null, 0.24, 0.26, 0.26, 0.26, 0.25, 0.23, null], "that_offset_in_the_bulk_A": [0.29, 0.29, 0.29, 0.29, 0.29, 0.29, 0.29, 0.29], "states_at_the_Fermi_level_per_eV_and_cation": [0.14, 0.015, 0.0017, 0.002, 0.012, 0.13, 0.21, 0.46], "cations'_mean_Bader_charge_e": [2.12, 2.67, 2.67, 2.67, 2.67, 2.65, 2.62, 1.88], "that_offset_without_the_defect_A": [null, 0.25, 0.26, 0.26, 0.26, 0.25, 0.22, null], "the_defect's_shift_of_the_bands_against_the_Fermi_level_eV": [0.11, 0.03, 0.03, 0.02, 0.01, 0.0, 0.01, 0.01]}}, "r²SCAN+rVV10_structure": {"formula": "O96Hf24Zr24Ti40B60", "cell_A": [[5.245, 0.0, 0.0], [0.005, 15.105, 0.0], [1.641, 5.451, 32.499]], "only_these_atoms_are_printed": "those within 4.5 Å of the defect", "the_emptied_site_x_y_z_A": [3.47, 11.97, -1.61], "atoms_x_y_z_A": "Ti 1.76 0.07 -9.31; Ti 4.40 1.59 -9.30; Ti 4.39 13.66 -9.30; B 3.50 0.07 -7.82; B 5.24 0.07 -7.69; B 0.89 1.58 -7.66; B 2.64 1.57 -7.66; B 0.88 13.66 -7.66; B 2.64 13.67 -7.66; B 0.02 3.09 -7.65; B 3.52 3.08 -7.64; B 0.02 12.15 -7.64; B 3.51 12.16 -7.63; Ti 1.63 0.06 -6.04; Ti 4.45 1.63 -6.02; Ti 4.43 13.62 -6.01; Ti 1.78 3.06 -5.98; Ti 1.78 12.17 -5.97; O 3.45 0.08 -5.47; B 0.88 10.62 -4.42; B 3.51 9.12 -4.42; B 3.53 3.08 -4.38; B 0.01 9.12 -4.37; B 2.63 10.62 -4.36; B 0.01 12.14 -4.35; B 0.03 3.09 -4.35; B 0.91 13.66 -4.32; B 3.50 12.14 -4.32; B 0.93 1.58 -4.24; B 0.12 0.07 -4.08; B 2.61 13.58 -4.06; B 3.54 0.07 -4.04; B 2.63 1.65 -4.03; Ti 4.40 10.56 -2.85; Ti 1.81 9.12 -2.80; Ti 1.67 12.06 -2.78; Ti 1.82 3.24 -2.78; Ti 4.45 13.58 -2.72; Ti 4.40 1.69 -2.70; Ti 1.77 15.10 -2.61; O 0.88 10.55 -1.58; O 3.57 9.08 -1.44; O 0.84 13.52 -1.35; Hf 5.08 14.94 -0.01; Hf 5.01 9.92 0.01; Zr 2.37 12.56 0.03; O 3.33 10.91 0.73; O 0.69 11.54 0.85; O 3.97 13.52 1.13; O 1.33 13.98 1.25"}, "notes_on_the_results": {"doubts": ["In the capacitor that it's compared with, in r²SCAN+rVV10 a band edge at a face is within 0.3 eV of the Fermi level or past it, so carriers may spill into the film and screen it more than they would with the true gap.", "In the capacitor that it's compared with, the top face's electron barrier hardly rises from PBEsol to r²SCAN+rVV10, though the gap does, so electrons in the film probably pin it, and its value with HSE06's edges may be too high.", "Atoms of the film over 6 Å from the defect moved by up to 0.4 Å, so the energy includes a change in the film itself."]}, "run_times": ["r²SCAN+rVV10 relaxation of the film's bulk crystal in VASP (12 atoms): 974 s on 32 vCPUs (AMD EPYC).", "r²SCAN+rVV10, PBEsol, LDA, RPBE, TASK band edges of the film's bulk crystal in VASP (12 atoms): 110 s on 32 vCPUs (AMD EPYC).", "HSE06 band edges of the film's bulk crystal in VASP (12 atoms): 2,856 s on 32 vCPUs (AMD EPYC).", "r²SCAN+rVV10 Berry phases and PBEsol optical permittivity of the film's bulk crystal in VASP (12 atoms): 1,084 s on 32 vCPUs (AMD EPYC).", "r²SCAN+rVV10 relaxation of an electrode's bulk crystal in VASP (3 atoms): 195 s on 16 vCPUs (AMD EPYC).", "search for an interface's structure with the learned potential PET-MAD, 2 runs (172 atoms): 705 to 925 s each on 32 vCPUs (AMD EPYC, Intel Xeon).", "first relaxation of a capacitor with the learned potential PET-MAD, 8 runs (208 to 244 atoms): 15 to 25 s each on 8 vCPUs (AMD EPYC, Intel Xeon).", "r²SCAN+rVV10 relaxation of a capacitor in VASP, with steps from PET-MAD, 11 runs (208 to 244 atoms): 2,864 to 8,499 s each on 32 vCPUs (AMD EPYC, Intel Xeon).", "search for a defect's site with the learned potential PET-MAD (244 atoms): 282 s on 32 vCPUs (Intel Xeon).", "r²SCAN+rVV10 single point of a capacitor in VASP, with Bader charges by critic2, 2 runs (244 atoms): 1,865 to 4,776 s each on 32 vCPUs (AMD EPYC, Intel Xeon).", "PBEsol, LDA, RPBE single points of a capacitor in VASP, 2 runs (244 atoms): 3,709 to 4,031 s each on 32 vCPUs (AMD EPYC).", "PBEsol single point of a capacitor in VASP, 2 runs (244 atoms): 3,076 to 3,343 s each on 32 vCPUs (AMD EPYC).", "r²SCAN+rVV10 single point of a capacitor with spin in VASP, 2 runs (244 atoms): 9,231 to 18,470 s each on 32 vCPUs (AMD EPYC).", "TASK single point of a capacitor in VASP (244 atoms): 1,982 s on 32 vCPUs (AMD EPYC).", "r²SCAN+rVV10 band edges and Berry phase of a crystal that repeats the film's middle in VASP (12 atoms): 73 s on 32 vCPUs (AMD EPYC)."]}